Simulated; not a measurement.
{"interface": "coincidence interface of NiAl(110) with Ta-terminated WC-type TaN(0001)", "series": ["Clean interfaces of NiAl(110) with liners and caps", "Clean interfaces of conductors with Ta-terminated WC-type TaN(0001)"], "method": "Plane-wave PAW r²SCAN in our DFT code, at 0 K, with a smooth cutoff centred on 510 eV. The cell is a superlattice of 296 atoms and 151 Å², with no vacuum. The wire, NiAl, has its own lattice, and its partner is strained to fit. The atoms and the period were relaxed with 2×2 k-points in the plane and 0.25 eV of Gaussian smearing. The works are from single points with 4×3 k-points and 0.2 eV, extrapolated to no smearing, each with a search for lower electronic states, magnetic ones included. The superlattice's k-points are staggered along z on purpose, for which our DFT code can warn of an asymmetric mesh. A parted cell has 13 Å of vacuum and a dipole correction, and was shaken and relaxed, with the atoms at the superlattice's second interface held. No reconstruction of a bare face was searched for. r²SCAN+rVV10, PBEsol and RPBE are single points on those structures, scaled to their own volumes of NiAl.", "search": "The learned potentials PET-MAD-XS and PET-MAD proposed forms of a slab, in three independent searches. They made 74 relaxations and 160 short anneals, over translations of one crystal and over the number of NiAl formula units at the interface. DFT's low forms then had 8 anneals of 20 ps on another learned potential. The orientation and the partner's termination were chosen, and not searched. The interface was kept sharp, so mixing and reaction weren't tried. The wire's termination was chosen too, and it kept its formula, though a real interface may be richer in one of its elements. r²SCAN relaxed 9 of the forms. The lowest (on the finer mesh, where several were close), or a more symmetric one within 0.03 eV of it, was closed into the superlattice, whose second interface is as cut. That was relaxed again when shaken. Nothing there was over 0.05 eV lower.", "known_errors": "On the same structures of nine interfaces with small repeats and no magnetic metal, two of them with compound wires, VASP's r²SCAN (with rVV10 for one), on other k-points, gave works of separation within 0.05 J/m², and within 1.4%, of our DFT code's. In 12 interfaces with elemental wires that were drawn at random, and in five on SiO2, further anneals of twice the length, from another seed, found no form over 0.05 eV lower. No conductor's thickness was tested. A real liner is often amorphous, off its formula, oxidised or mixed with the wire, and a small cell has no widely spaced misfit dislocations.", "lab_check": "This sort missed its lab check, of works of adhesion. Differences between pairs were off by 1.35 J/m², or 143% of their measured size. Ours was the weakest of the one to three interfaces that we calculated for a pair. Those are at 0 K, and their bare faces can be far more reactive than real ones, while most measurements were made hot.", "works": {"about": "The work of adhesion parts the two materials, and leaves a perfect face of NiAl. It's also the work of separation. The last work parts the wire itself, and leaves its 26 nearest atoms in the cell on the partner, in the nearest minimum.", "work_of_adhesion_J_m2": {"r²SCAN": 4.13, "r²SCAN+rVV10": 4.67, "PBEsol": 4.25, "RPBE": 3.55}, "work_of_parting_within_the_wire_J_m2": {"r²SCAN": 3.11, "r²SCAN+rVV10": 3.59, "PBEsol": 3.2, "RPBE": 2.52}, "weaker_cut_by_the_works_of_separation_and_of_parting": {"within the wire": ["r²SCAN", "r²SCAN+rVV10", "PBEsol", "RPBE"]}}, "r²SCAN": {"surface_cells_of_wire_and_partner": [13, 20], "angle_between_their_shortest_lattice_vectors_deg": 16.1, "wire_strain_percent": 0, "partner_principal_strains_percent": [1.5, -0.6], "wire_thickness_A": 12.5, "partner_thickness_A": 11.0, "wire_atoms_in_a_full_layer": 26, "wire_atoms_added_at_the_interface": 0, "wires_outer_layers": [{"atoms": 26, "spacing_from_the_partners_first_layer_A": 2.31}], "pairs_across_the_interface": {"Al-N": {"shortest_A": 3.79}, "Al-Ta": {"shortest_A": 2.63, "within_3.49_A": {"pairs_per_nm2": 24.5, "mean_A": 2.92}}, "Ni-N": {"shortest_A": 3.62}, "Ni-Ta": {"shortest_A": 2.47, "within_3.53_A": {"pairs_per_nm2": 26.5, "mean_A": 2.9}}}, "layers": {"the wire's first layer": {"Al": {"atoms": 13, "range_of_heights_A": 0.4}, "Ni": {"atoms": 13, "range_of_heights_A": 0.3}}, "the partner's first layer": {"Ta": {"atoms": 20, "range_of_heights_A": 0.13}}, "the wire's middle": {"Al": {"atoms": 26}, "Ni": {"atoms": 26}}, "the partner's middle": {"N": {"atoms": 20}, "Ta": {"atoms": 40}}}, "work_functions_of_the_bare_faces_eV": {"wire": 4.84, "partner, as strained": 5.1}, "sum_of_the_sizes_of_the_atoms_moments_muB": {"joined": 0.0, "parted between the materials": 5.9, "parted within the wire": 0.0}, "with_more_or_fewer_of_the_wires_atoms": {"about": "These are on the relaxations' mesh, with atoms taken from or given to bulk NiAl. The search's slabs have only about 8 Å of the wire, with a free face, and could slide and rebuild.", "lowest_slab_found_by_atoms_added_eV": {"-4": 1.74, "-2": 0.19, "0": 0.0, "+2": 3.41}}}, "structure": {"about": "The superlattice's repeat, relaxed in r²SCAN, in Å. The interface is at z = 11.74, with the wire below it, and x is the wire's [001].", "cell": [[8.591, -8.099, 0.0], [5.727, 12.149, 0.0], [-0.058, 0.435, 23.472]], "atoms": ["Ni 7.600 -4.041 0.208", "Ni 5.716 0.188 0.227", "Ni 5.151 8.223 0.252", "Ni 10.758 -0.126 0.258", "Ni 8.216 -0.255 0.259", "Ni 13.754 3.955 0.284", "Ni 5.405 4.258 0.302", "Ni 2.236 0.245 0.308", "Ni 5.127 -3.787 0.317", "Ni 2.590 3.898 0.332", "Ni 8.350 8.355 0.345", "Al 9.500 -2.374 0.356", "Al 9.376 -5.873 0.364", "Al 3.859 6.135 0.374", "Al 3.975 1.935 0.378", "Al 6.650 10.146 0.378", "Al 3.870 -1.603 0.384", "Al 12.321 5.935 0.400", "Al 6.875 6.426 0.408", "Al 6.763 2.286 0.414", "Al 12.139 1.884 0.442", "Ni 8.162 4.393 0.475", "Al 9.325 2.017 0.492", "Ni 10.856 3.872 0.512", "Al 9.720 6.191 0.517", "Al 6.631 -1.955 0.758", "Ni 2.390 2.079 2.340", "Ni 10.938 -2.051 2.349", "Al 0.910 0.062 2.358", "Al 3.883 4.104 2.374", "Al 12.350 0.011 2.376", "Ni 2.434 -1.889 2.377", "Ni 5.299 6.173 2.378", "Al 6.714 8.230 2.379", "Ni 5.197 10.164 2.380", "Al 9.500 -4.066 2.397", "Al 3.873 0.128 2.403", "Ni 8.012 -6.061 2.408", "Al 9.508 -0.001 2.414", "Al 12.360 4.039 2.430", "Ni 5.356 2.124 2.431", "Al 6.713 4.182 2.452", "Al 9.561 8.201 2.456", "Al 6.730 0.082 2.472", "Al 6.617 -4.020 2.474", "Ni 8.167 6.193 2.493", "Ni 10.855 2.043 2.512", "Al 9.510 4.120 2.520", "Ni 10.978 6.100 2.527", "Ni 8.151 -2.021 2.539", "Ni 8.091 2.118 2.544", "Ni 5.183 -1.940 2.582", "Ni 5.253 8.177 4.376", "Ni 2.378 0.098 4.382", "Ni 2.411 4.097 4.388", "Al 0.942 2.090 4.393", "Al 3.820 6.143 4.398", "Al 6.688 10.196 4.406", "Al 3.835 2.093 4.413", "Ni 13.825 4.096 4.415", "Ni 10.950 0.085 4.427", "Al 12.396 2.078 4.448", "Ni 8.122 8.157 4.452", "Ni 5.266 4.125 4.459", "Ni 8.092 -3.984 4.461", "Al 9.568 -1.978 4.467", "Al 6.679 6.159 4.473", "Ni 5.256 0.059 4.484", "Al 6.668 -6.016 4.487", "Ni 8.102 0.031 4.495", "Ni 10.951 4.095 4.515", "Ni 5.215 -3.973 4.522", "Al 3.779 -1.944 4.523", "Al 6.675 2.088 4.526", "Al 6.666 -1.965 4.527", "Al 9.539 6.141 4.535", "Al 9.501 2.090 4.541", "Ni 8.091 4.134 4.544", "Al 0.941 0.078 6.407", "Ni 2.389 2.087 6.417", "Al 3.831 8.179 6.427", "Al 9.571 -3.968 6.431", "Al 3.812 4.121 6.440", "Ni 8.121 -5.972 6.441", "Ni 10.985 -1.915 6.443", "Al 6.702 8.155 6.448", "Ni 5.277 10.190 6.448", "Al 12.411 4.130 6.461", "Ni 5.230 6.150 6.472", "Al 9.509 0.090 6.473", "Al 3.798 0.055 6.479", "Ni 10.987 2.097 6.503", "Ni 5.221 2.078 6.509", "Ni 2.351 -1.938 6.515", "Al 6.676 -3.963 6.517", "Ni 8.120 -1.961 6.524", "Ni 10.979 6.160 6.528", "Al 6.650 4.111 6.548", "Al 6.664 0.066 6.551", "Al 9.517 8.162 6.556", "Ni 8.103 6.111 6.561", "Al 9.541 4.119 6.566", "Ni 5.223 -1.963 6.579", "Ni 8.074 2.109 6.585", "Ni 10.930 0.118 8.389", "Ni 5.304 8.140 8.400", "Ni 13.838 4.166 8.409", "Ni 2.288 0.038 8.436", "Ni 2.409 4.097 8.437", "Al 0.955 2.115 8.444", "Ni 8.193 -3.912 8.474", "Al 3.769 6.130 8.477", "Al 12.474 2.134 8.488", "Al 9.576 -1.903 8.503", "Al 3.779 2.027 8.509", "Al 6.724 -5.928 8.525", "Ni 5.144 4.075 8.536", "Ni 11.080 4.157 8.538", "Al 6.655 10.146 8.538", "Al 6.618 6.071 8.556", "Al 9.582 2.167 8.562", "Ni 5.176 0.036 8.571", "Al 3.744 -2.017 8.575", "Ni 5.276 -3.951 8.582", "Al 6.700 -1.897 8.583", "Ni 8.147 0.132 8.585", "Al 9.595 6.128 8.589", "Al 6.620 2.085 8.595", "Ni 8.058 8.071 8.602", "Ni 8.082 4.115 8.620", "Al 3.802 8.194 10.198", "Al 0.741 0.031 10.443", "Ni 2.319 1.841 10.458", "Al 9.732 -3.899 10.466", "Ni 8.206 -5.719 10.488", "Al 3.548 -0.167 10.508", "Al 12.483 4.322 10.546", "Al 6.872 -3.712 10.551", "Al 3.726 3.923 10.555", "Al 9.597 0.437 10.573", "Al 6.638 0.029 10.579", "Al 9.677 3.971 10.580", "Al 9.569 8.167 10.585", "Al 6.489 4.260 10.593", "Al 6.624 7.769 10.599", "Ni 8.336 -1.766 10.602", "Ni 10.853 -1.714 10.621", "Ni 8.293 5.938 10.624", "Ni 7.941 2.280 10.654", "Ni 11.129 6.298 10.665", "Ni 5.151 1.939 10.671", "Ni 5.346 9.926 10.703", "Ni 5.155 -1.916 10.703", "Ni 7.872 10.002 10.705", "Ni 11.420 2.221 10.716", "Ni 4.717 6.090 10.757", "Ta 3.763 8.157 12.827", "Ta 2.328 2.544 12.832", "Ta 8.030 -6.476 12.834", "Ta 10.127 2.056 12.873", "Ta 3.062 5.332 12.878", "Ta 13.072 2.867 12.884", "Ta 6.635 -1.618 12.886", "Ta 5.988 6.138 12.887", "Ta 1.682 -0.341 12.889", "Ta 10.891 4.901 12.892", "Ta 8.684 -3.595 12.893", "Ta 4.544 0.487 12.895", "Ta 8.040 4.113 12.902", "Ta 3.762 -2.356 12.902", "Ta 7.339 1.271 12.908", "Ta 5.201 3.331 12.910", "Ta 5.818 -4.408 12.910", "Ta 8.748 6.960 12.912", "Ta 9.470 -0.822 12.923", "Ta 6.648 9.021 12.954", "N 4.261 6.530 14.319", "N 10.666 0.457 14.320", "N 9.239 -5.222 14.322", "N 2.834 0.886 14.332", "N 11.384 3.280 14.332", "N 5.678 12.198 14.332", "N 12.095 6.118 14.336", "N 4.958 9.379 14.341", "N 3.528 3.709 14.344", "N 4.971 -1.155 14.351", "N 9.962 -2.391 14.352", "N 7.812 -0.363 14.355", "N 9.248 5.322 14.358", "N 5.678 1.691 14.361", "N 8.519 2.483 14.361", "N 7.079 -3.198 14.364", "N 7.837 10.194 14.370", "N 6.402 4.515 14.372", "N 9.952 8.171 14.377", "N 7.109 7.364 14.383", "Ta 3.762 8.156 15.742", "Ta 2.331 2.489 15.750", "Ta 8.056 -6.428 15.751", "Ta 3.047 5.322 15.759", "Ta 13.065 2.893 15.762", "Ta 1.618 -0.338 15.764", "Ta 10.203 2.078 15.764", "Ta 8.769 -3.598 15.764", "Ta 9.487 -0.758 15.769", "Ta 10.918 4.911 15.774", "Ta 4.481 0.469 15.774", "Ta 5.911 6.137 15.776", "Ta 5.196 3.302 15.780", "Ta 5.905 -4.404 15.780", "Ta 6.623 -1.565 15.781", "Ta 7.341 1.269 15.783", "Ta 8.058 4.107 15.786", "Ta 3.765 -2.365 15.786", "Ta 6.625 8.973 15.788", "Ta 8.772 6.944 15.788", "N 9.251 -5.210 17.199", "N 4.238 6.540 17.200", "N 10.686 0.465 17.200", "N 9.965 -2.377 17.201", "N 5.673 12.208 17.202", "N 3.523 3.701 17.207", "N 4.951 9.373 17.207", "N 2.809 0.870 17.208", "N 12.113 6.127 17.213", "N 11.398 3.298 17.214", "N 7.819 10.185 17.219", "N 7.812 -0.352 17.221", "N 7.100 -3.183 17.222", "N 8.535 2.485 17.224", "N 6.388 4.509 17.225", "N 5.671 1.676 17.225", "N 7.102 7.343 17.226", "N 4.959 -1.157 17.226", "N 9.965 8.150 17.226", "N 9.252 5.316 17.230", "Ta 3.763 8.165 18.638", "Ta 9.489 -0.747 18.638", "Ta 3.044 5.326 18.641", "Ta 8.059 -6.417 18.643", "Ta 2.330 2.489 18.645", "Ta 8.774 -3.582 18.648", "Ta 1.614 -0.349 18.649", "Ta 13.072 2.899 18.653", "Ta 5.904 6.126 18.657", "Ta 10.209 2.091 18.657", "Ta 6.623 8.965 18.660", "Ta 3.761 -2.378 18.660", "Ta 5.910 -4.399 18.664", "Ta 5.191 3.291 18.665", "Ta 4.476 0.458 18.666", "Ta 7.337 1.271 18.670", "Ta 8.770 6.930 18.671", "Ta 10.922 4.918 18.674", "Ta 8.058 4.101 18.680", "Ta 6.625 -1.564 18.683", "N 9.971 -2.355 20.047", "N 10.699 0.476 20.053", "N 4.223 6.552 20.054", "N 9.261 -5.203 20.054", "N 5.678 12.221 20.066", "N 2.789 0.864 20.069", "N 7.078 7.331 20.074", "N 3.517 3.702 20.075", "N 4.968 9.373 20.077", "N 9.964 8.139 20.077", "N 12.119 6.139 20.079", "N 7.814 10.166 20.080", "N 7.822 -0.339 20.088", "N 11.427 3.314 20.090", "N 8.544 2.479 20.094", "N 6.372 4.496 20.101", "N 5.656 1.659 20.101", "N 7.126 -3.188 20.104", "N 4.941 -1.162 20.108", "N 9.243 5.307 20.110", "Ta 9.511 -0.694 21.475", "Ta 3.748 -2.440 21.504", "Ta 8.060 -6.389 21.516", "Ta 3.018 5.338 21.519", "Ta 3.755 8.173 21.522", "Ta 5.816 6.116 21.524", "Ta 1.612 -0.350 21.525", "Ta 2.301 2.494 21.528", "Ta 13.135 2.909 21.531", "Ta 10.273 2.095 21.532", "Ta 8.845 -3.581 21.539", "Ta 5.159 3.279 21.541", "Ta 8.686 6.937 21.543", "Ta 5.929 -4.383 21.543", "Ta 6.629 8.911 21.549", "Ta 7.347 1.252 21.550", "Ta 4.394 0.439 21.555", "Ta 10.930 4.970 21.597", "Ta 8.044 4.052 21.598", "Ta 6.637 -1.562 21.599"]}, "run_times": ["search for the interface's forms with the learned potentials PET-MAD-XS and PET-MAD, 3 runs (244 atoms): 911 to 2,194 s each on 16 vCPUs (AMD EPYC, Intel Xeon).", "r²SCAN relaxation of a bulk crystal, in our DFT code, 2 runs (2 atoms): 8 to 20 s each on 8 vCPUs (AMD EPYC).", "r²SCAN relaxation, in our DFT code, 13 runs (240 to 296 atoms): 14 to 54 s each on one H200.", "r²SCAN relaxation, in our DFT code (246 atoms): 22 s on one H100.", "anneals by molecular dynamics, and relaxations with a learned potential, and not DFT, 2 runs (242 to 244 atoms): 503 to 679 s each on one shared H100.", "r²SCAN single point, in our DFT code, 5 runs (242 to 296 atoms): 22 to 838 s each on one H200.", "search for the second interface's translation with the learned potential PET-MAD (296 atoms): 171 s on 8 vCPUs (AMD EPYC).", "r²SCAN+rVV10 relaxation of a bulk crystal, in our DFT code (2 atoms): 8 s on 8 vCPUs (AMD EPYC).", "r²SCAN+rVV10 single point, in our DFT code (296 atoms): 103 s on one H100.", "PBEsol relaxation of a bulk crystal, in our DFT code (2 atoms): 10 s on 8 vCPUs (AMD EPYC).", "PBEsol single point, in our DFT code, 3 runs (296 atoms): 60 to 102 s each on one H200.", "RPBE relaxation of a bulk crystal, in our DFT code (2 atoms): 8 s on 8 vCPUs (AMD EPYC).", "RPBE single point, in our DFT code, 3 runs (296 atoms): 61 to 304 s each on one H200.", "r²SCAN+rVV10 single point, in our DFT code, 2 runs (296 atoms): 199 to 869 s each on one H200."]}